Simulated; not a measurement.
{"formula": "ScTa3Mn8", "space_group": "Cm", "property": "orbital make-up of the electronic states", "method": {"name": "r²SCAN, with Löwdin's projections of the states", "program": "our DFT code", "known_error": "In our tests on 61 crystals, our DFT code and VASP agreed within 0.05 eV on a centre and 1 point on a share nine times in ten, but another choice of orbitals often changes a share by 10 to 60% of itself, and typically moves a centre by 0.1 eV, or by 0.3 for an early metal's d and 0.7 for a metal's p."}, "notes": ["Our DFT code projects the states on free atoms' orbitals, made orthogonal by Löwdin's method, and our own script averages over energy, so counts and shares are approximate.", "A shell's centre is the mean energy of the middle 80% of its filled states, over all its element's atoms, and its marks are the means around their 10% and 90% points. Its count includes its share of the bonds, so a formally empty shell has one too.", "Energies are from the Fermi level, and states are counted down to −12 eV, or −17 for Sc 3d and Ta 5d. A shell may have gaps between its marks, so its centre is a mean and needn't be a level. Weight in a distant band can pull a mark far out, and the centre too.", "Densities of states are of both spins, and are converged to about 5%, except beside narrow peaks and in dips. Those at the Fermi level are averaged over about 0.1 eV, so beside a steep edge they take in its tail.", "The rest of the states lies in shells that aren't named, such as most elements' outer s, or in no orbital, as between the atoms. Most metals' empty p shells aren't projected on, so their neighbours' counts and shares take in part of that weight.", "The d shell of Sc is wide enough to take in part of the neighbours' states, so its weight in the filled states and at the Fermi level can be too high.", "These states are calculated without spin–orbit coupling, which would split Ta 5d.", "The remaining notes are on the crystal's structure and ground state.", "r²SCAN can give a metal moments that are too large, or that the real one lacks, and can choose the wrong order.", "r²SCAN's large moments on Mn made several metals' volumes over 5% too large in our tests."], "caution": "The crystal's structure or ground state is in some doubt; see the notes after the results.", "values": {"filled_shells": {"Sc 3d": {"electrons_per_atom": 2.0, "centre_eV": -1.85, "lower_mark_eV": -4.3, "upper_mark_eV": -0.3}, "Ta 5d": {"electrons_per_atom": 4.2, "centre_eV": -2.07, "lower_mark_eV": -4.4, "upper_mark_eV": -0.5}, "Mn 3d": {"electrons_per_atom": 5.7, "centre_eV": -2.75, "lower_mark_eV": -4.2, "upper_mark_eV": -0.9}}, "states_at_the_fermi_level_per_eV_per_atom": 0.68, "mean_states_per_eV_per_atom_in_ranges_from_the_fermi_level": {"−1.5 to 0 eV": 1.0, "−0.3 to 0 eV": 0.73, "0 to 0.3 eV": 0.74, "0 to 1.5 eV": 1.08}, "shares_at_the_fermi_level_percent": {"Mn 3d": 52, "Ta 5d": 29, "Sc 3d": 6, "the rest": 14}, "states_at_the_fermi_level_per_eV_per_atom_of_its_element": {"Sc 3d": 0.47, "Ta 5d": 0.79, "Mn 3d": 0.53}}, "structure": {"cell": {"a": 8.526, "b": 5.071, "c": 8.171, "beta": 90.12}, "sites": [["Sc", "2a", 0, 0, 0], ["Ta", "2a", 0.0036, 0, 0.6233], ["Ta", "2a", 0.3315, 0, 0.499], ["Ta", "2a", 0.3335, 0, 0.1341], ["Mn", "2a", 0.4741, 0, 0.8131], ["Mn", "2a", 0.6629, 0, 0.5688], ["Mn", "2a", 0.6712, 0, 0.0621], ["Mn", "2a", 0.8249, 0, 0.3218], ["Mn", "4b", 0.0682, 0.2469, 0.3165], ["Mn", "4b", 0.2371, 0.2469, 0.8102]], "relaxed_in": "r²SCAN", "starting_structure": "a guess, made by putting other elements into another crystal's structure, and relaxing or resizing it with learned potentials"}, "ground_state": {"method": "r²SCAN", "program": "our DFT code", "energy_above_hull_meV_per_atom": 46, "magnetic_order": "ferrimagnetic", "kind_of_order_is_decided_in_this_method": false}, "notes_on_the_results": {"notes": ["Within 1.5 eV of the Fermi level the density of states, per eV and atom and averaged over about 0.1 eV, is highest (1.39) at +0.85 eV. Within 1.5 eV of the Fermi level it is lowest (0.67) at +0.05 eV.", "The remaining notes are on the crystal's structure and ground state.", "The crystal's relaxation began in space group P3m1 with 12 atoms in the primitive cell, and didn't keep that symmetry.", "Another structure of this formula, one built by analogy with a form of ScNb₃Mn₈, in space group Cm too but with its atoms arranged differently, lies 29 meV per atom below the crystal.", "The magnetic order is undecided, since the runs disagree on how the lowest states rank.", "Against the structure on which the magnetic orders were first compared, the lowest one's relaxation strains the crystal by up to 3.5% and shifts atoms by up to 0.14 Å."]}, "run_times": {"this_property": ["Our DFT code, r²SCAN single point with density of states (12 atoms, 320 k-points, 1,800-point k-mesh for the density of states, spin-polarised): 3.5 min on 16 vCPUs (AMD EPYC)."]}}